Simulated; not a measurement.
{"material": "C2/c Y₂SiO₅(10-1) on P4₂/mnm ZnF₂(110)", "family": "junctions of semiconductors and insulators", "design": {"substrate": "ZnF2", "film": "Y2SiO5", "fit": 1}, "method": "One abrupt interface between two stoichiometric slabs in vacuum, at 0 K, with the film strained to the substrate. Indices are on the axes of each space group's standard setting. Each crystal was relaxed beforehand in r²SCAN+rVV10 in VASP. The learned potential PET-MAD ranked its faces and endings, and with D3 chose the arrangement, and but for magnetic metals and some other magnets set the film's thinning and inner displacements and each slab's far face, which DFT holds as they are. r²SCAN+rVV10 in our DFT code (PAW, 480 eV, dipole correction) relaxed up to 6 Å on each side of the interface, and the same atoms of each slab alone, for up to three pairs of endings. The values are those of the pair with the highest work of separation less the cost of its two cuts, which is the potential's less what the bare slabs gain in DFT. Band edges are those of the unstrained bulk crystals in HSE06, plus any spin–orbit shift from r²SCAN in VASP, lined up by the atoms' potentials in each slab's middle, and followed to the interface along any field there.", "check_against_measurements": {"summary": "The valence offsets were compared with published measurements on 103 pairs, whatever face was measured, and the conduction offsets on 40, many of them derived from measured gaps. They were 0.91 and 0.93 eV off (root mean square). Half of the valence offsets were within 0.38 eV, but 19 missed by over 1 eV, and the worst by 3.9 eV. Sorted afterwards, those with a face that is said to be made neutral by a partly filled plane, or with a warning of a field, did no better than predicting no change, and those with a gap of over 6 eV were about 1.2 eV off. The work and the dipole are unchecked. About a fifth of the library was added after this comparison: most of its magnets, ordered alloys and semimetals, every crystal of over 24 atoms, and those with Pr, Nd or a noble gas.", "properties": {"valence offset": {"bar": "missed, with a mean error in a change of 0.92 eV, against a bar of 0.35 and 1.76 for predicting no change", "least_change_taken_as_resolved": "0.95 eV"}, "conduction offset": {"bar": "missed, with a mean error in a change of 0.70 eV, against a bar of 0.35 and 1.42 for predicting no change", "least_change_taken_as_resolved": "0.95 eV"}}}, "known_limit": "Our DFT code often warns that a k-mesh, which is shifted off Γ, lacks the crystal's symmetry. For 107 bulk crystals with that warning, the HSE06 gaps were within 0.1 eV of VASP's. Its effect on the slabs is untested.", "warnings": ["Only those faces of Y₂SiO₅ that have small cells were tried, so it may have one of lower energy.", "Nothing tests how far the two crystals would react in time, or whether this interface could be grown. Other faces, endings or oxygen contents can give very different values."], "caution": "Some of these results are doubtful; see the notes after them.", "substrate": {"formula": "ZnF2", "space_group": "P4_2/mnm", "lattice_lengths_A": [4.683, 4.683, 3.132], "face": "(110)", "cells_in_the_ending": 1, "outer_planes_before_relaxing": "F, Zn₂F₂ at 1.3 Å, F at 2.6 Å", "on_the_relaxed_bare_face": "each element's outermost atom lies at a depth of 0.0 Å for F and 1.1 Å for Zn", "hse06_gap_eV": 6.15, "r2scan_rvv10_gap_without_spin_orbit_coupling_eV": 4.2, "spin_orbit_coupling_included": true, "bare_ionisation_energy_eV": 10.36, "bare_electron_affinity_eV": 4.21}, "film": {"formula": "Y2SiO5", "space_group": "C2/c", "lattice_lengths_A": [14.412, 6.704, 10.377], "face": "(10-1)", "cells_in_the_ending": 1, "outer_planes_before_relaxing": "O₂, Y₂O₂ at 0.4 Å, Si₂O₂ at 1.2 Å, Y₂O₂ at 1.8 Å", "on_the_relaxed_bare_face": "each element's outermost atom lies at a depth of 0.0 Å for O, 0.6 Å for Y and 1.1 Å for Si", "note": "The lattice lengths are the unstrained crystal's, and the bare levels the strained film's.", "hse06_gap_eV": 6.56, "r2scan_rvv10_gap_without_spin_orbit_coupling_eV": 5.42, "spin_orbit_coupling_included": true, "bare_ionisation_energy_eV": 7.23, "bare_electron_affinity_eV": 0.67}, "fit": "1 cell of Y₂SiO₅(10-1) on 4 of ZnF₂(110), with [010] along [1-10], in 83.0 Å² and 272 atoms; the film is strained by +0.3% and −1.2% in the plane and +0.3% along its normal", "values": {"valence_offset_eV": 1.95, "conduction_offset_eV": 2.35, "work_of_separation_J_per_m2": 1.2, "shortest_distance_across_A": 1.92, "interface_dipole_eV": -1.18, "alignment": "staggered (type II), with the lower conduction edge in ZnF₂ and the higher valence edge in Y₂SiO₅"}, "standard_errors": {}, "definitions": {"valence_offset_eV": "The film's valence edge less the substrate's.", "conduction_offset_eV": "The film's conduction edge less the substrate's.", "work_of_separation_J_per_m2": "The energy to part the interface into two relaxed slabs, with the film still strained.", "shortest_distance_across_A": "The shortest distance between an atom of the substrate and one of the film.", "interface_dipole_eV": "How far joining raises the film's levels against the substrate's, from where a common vacuum level puts them."}, "search": ["the learned potential PET-MAD, with D3's dispersion, relaxed 32 placings of 2 pairs of endings, and has a work of separation of 1.26 J/m² for this one", "ZnF₂ ends, before relaxing and in one cell of its face, in F, Zn₂F₂ at 1.3 Å, F at 2.6 Å", "Y₂SiO₅ ends, before relaxing and in one cell of its face, in O₂, Y₂O₂ at 0.4 Å, Si₂O₂ at 1.2 Å, Y₂O₂ at 1.8 Å"], "other_endings": ["in the same DFT with Y₂SiO₅ ending in O₄, Y₂ at 0.4 Å, Si₂O₂ at 1.0 Å, Y₂O₂ at 1.7 Å, which ranks 0.06 J/m² behind: valence offset +1.97 eV, conduction offset +2.37 eV, dipole −0.22 eV and work of separation 1.02 J/m², with a bare ionisation energy of 8.17 eV for Y₂SiO₅ and O–Zn nearest across (its joined cell's furthest atom, of F, moved 1.82 Å; less sure, for a rearranged joined cell and the start of a reaction or of mixing)"], "bonding": "shortest distance across 1.92 Å (O–Zn, the film's atom first); contacts within 1.17 times their covalent radii and 0.7 Å of both atoms' shortest: O–Zn 4.8 per nm² at 1.92–2.12 Å, Y–F 7.2 per nm² at 2.28–2.43 Å", "structure": {"cell_A": [[0.0, 6.623, 0.0], [-12.528, 0.0, 0.0], [0.0, 0.0, 53.76]], "symbols": "F Zn Zn F F F F Zn Zn F F F F Zn Zn F F F F Zn Zn F F F F Zn Zn F F F F Zn Zn F F F F Zn Zn F F F F Zn Zn F F F F Zn Zn F F F F Zn Zn F F F F Zn Zn F F F F Zn Zn F F F F Zn Zn F F F F Zn Zn F F F F Zn Zn F F F F Zn Zn F F F F Zn Zn F F F F Zn Zn F F F F Zn Zn F F F F Zn Zn F F F F Zn Zn F F F F Zn Zn F F F F Zn Zn F F F F Zn Zn F F F O O O O Y Y Si Si O O Y Y O O O O O O O O Y Y O O Si Si Y Y O O O O O O O O Y Y Si Si O O Y Y O O O O O O O O Y Y O O Si Si Y Y O O O O O O O O Y Y Si Si O O Y Y O O O O O O O O Y Y O O Si Si Y Y O O O O O O O O Y Y Si Si O O Y Y O O O O O O O O Y Y O O Si Si Y Y O O O O", "substrate_atoms": 144, "positions_from_the_learned_potential_A": [[-9.39, 6.62, 6.92], [-9.39, 3.31, 8.29], [-7.83, 0.0, 8.06], [-7.83, 2.09, 8.08], [-7.83, 4.54, 8.09], [-9.4, 0.01, 9.49], [-9.4, 3.31, 10.26], [-9.4, 6.62, 11.49], [-7.83, 3.31, 11.57], [-7.83, 5.31, 11.53], [-7.83, 1.31, 11.54], [-9.4, 3.31, 12.84], [-9.4, 0.0, 13.54], [-9.4, 3.31, 14.84], [-7.83, 0.0, 14.84], [-7.83, 2.01, 14.84], [-7.83, 4.62, 14.84], [-9.4, 0.0, 16.15], [-9.4, 3.31, 16.85], [-9.4, 0.0, 18.15], [-7.83, 3.31, 18.15], [-7.83, 5.32, 18.15], [-7.83, 1.31, 18.15], [-9.4, 3.31, 19.46], [-9.4, 0.0, 20.16], [-9.39, 3.3, 21.4], [-7.83, 6.61, 21.45], [-7.82, 1.99, 21.5], [-7.82, 4.61, 21.45], [-9.39, 6.57, 22.85], [-9.35, 3.31, 23.37], [-9.48, 6.18, 24.81], [-7.76, 3.16, 24.63], [-7.72, 5.18, 24.7], [-7.67, 1.1, 25.13], [-9.48, 2.72, 25.69], [-6.26, 6.62, 6.92], [-6.26, 3.31, 8.29], [-4.7, 0.0, 8.06], [-4.69, 2.09, 8.08], [-4.7, 4.54, 8.09], [-6.26, 0.01, 9.49], [-6.26, 3.31, 10.26], [-6.26, 6.62, 11.49], [-4.7, 3.31, 11.57], [-4.7, 5.31, 11.53], [-4.7, 1.31, 11.54], [-6.26, 3.31, 12.84], [-6.26, 0.0, 13.54], [-6.26, 3.31, 14.84], [-4.7, 0.0, 14.84], [-4.7, 2.01, 14.84], [-4.7, 4.62, 14.84], [-6.26, 0.0, 16.15], [-6.26, 3.31, 16.85], [-6.26, 0.0, 18.15], [-4.7, 3.31, 18.15], [-4.7, 5.32, 18.15], [-4.7, 1.31, 18.15], [-6.26, 3.31, 19.46], [-6.26, 0.0, 20.16], [-6.24, 3.32, 21.44], [-4.68, 0.01, 21.47], [-4.69, 2.01, 21.47], [-4.66, 4.63, 21.51], [-6.27, 6.6, 22.76], [-6.19, 3.33, 23.43], [-6.17, 6.45, 24.74], [-4.6, 3.39, 24.89], [-4.49, 5.42, 24.74], [-4.88, 1.37, 24.67], [-6.24, 3.36, 25.98], [-3.13, 6.62, 6.92], [-3.13, 3.31, 8.29], [-1.56, 0.0, 8.06], [-1.56, 2.09, 8.08], [-1.56, 4.54, 8.09], [-3.13, 0.01, 9.49], [-3.13, 3.31, 10.26], [-3.13, 6.62, 11.49], [-1.56, 3.31, 11.57], [-1.56, 5.31, 11.53], [-1.56, 1.31, 11.54], [-3.13, 3.31, 12.84], [-3.13, 0.0, 13.54], [-3.13, 3.31, 14.84], [-1.57, 0.0, 14.84], [-1.57, 2.01, 14.84], [-1.57, 4.62, 14.84], [-3.13, 0.0, 16.15], [-3.13, 3.31, 16.85], [-3.13, 0.0, 18.15], [-1.57, 3.31, 18.15], [-1.57, 5.32, 18.15], [-1.57, 1.31, 18.15], [-3.13, 3.31, 19.46], [-3.13, 0.0, 20.16], [-3.13, 3.3, 21.48], [-1.59, 0.01, 21.42], [-1.57, 2.02, 21.46], [-1.6, 4.62, 21.5], [-3.1, 0.12, 22.82], [-3.09, 3.25, 23.56], [-3.15, 0.44, 24.82], [-1.55, 3.37, 24.92], [-1.71, 5.44, 25.03], [-1.39, 1.35, 24.81], [-5.26, 5.42, 27.16], [-12.53, 6.62, 6.92], [-12.52, 3.31, 8.29], [-10.96, 0.0, 8.06], [-10.96, 2.09, 8.08], [-10.96, 4.54, 8.09], [-0.0, 0.01, 9.49], [-12.53, 3.31, 10.26], [-12.53, 6.62, 11.49], [-10.96, 3.31, 11.57], [-10.96, 5.31, 11.53], [-10.96, 1.31, 11.54], [0.0, 3.31, 12.84], [0.0, 0.0, 13.54], [0.0, 3.31, 14.84], [-10.96, 0.0, 14.84], [-10.96, 2.01, 14.84], [-10.96, 4.62, 14.84], [0.0, 0.0, 16.15], [0.0, 3.31, 16.85], [0.0, 0.0, 18.15], [-10.96, 3.31, 18.15], [-10.96, 5.32, 18.15], [-10.96, 1.31, 18.15], [0.0, 3.31, 19.46], [0.0, 0.0, 20.16], [-0.03, 3.32, 21.44], [-10.95, 6.61, 21.45], [-10.98, 2.0, 21.56], [-10.98, 4.6, 21.48], [-0.03, 6.57, 22.72], [-0.13, 3.29, 23.48], [-0.07, 6.45, 24.68], [-11.03, 3.04, 24.56], [-11.14, 5.08, 24.64], [-11.07, 1.02, 24.82], [-12.37, 3.3, 26.13], [-6.57, 1.74, 46.83], [-0.32, 6.16, 46.84], [-1.24, 3.61, 46.37], [-7.5, 4.28, 46.37], [-7.32, 6.45, 46.21], [-1.06, 1.45, 46.21], [-0.65, 5.02, 45.76], [-6.91, 2.88, 45.75], [-3.04, 1.58, 45.58], [-9.3, 6.32, 45.59], [-9.67, 4.16, 45.11], [-3.4, 3.73, 45.1], [-1.95, 5.5, 44.85], [-8.21, 2.4, 44.85], [-11.89, 4.71, 44.79], [-5.62, 3.2, 44.78], [-6.96, 6.61, 44.07], [-0.7, 1.28, 44.07], [-4.49, 5.52, 43.88], [-10.75, 2.37, 43.89], [-9.17, 0.71, 43.65], [-2.9, 0.56, 43.65], [-3.23, 2.9, 43.16], [-9.5, 4.99, 43.17], [-5.75, 6.19, 43.1], [-12.02, 1.71, 43.1], [-11.67, 4.78, 42.5], [-5.41, 3.12, 42.49], [-5.09, 0.87, 42.36], [-11.36, 0.41, 42.36], [-12.52, 2.74, 41.96], [-6.26, 5.16, 41.95], [-1.27, 5.2, 41.77], [-7.54, 2.7, 41.78], [-8.67, 0.37, 41.36], [-2.39, 0.91, 41.35], [-2.13, 3.15, 41.27], [-8.4, 4.75, 41.28], [-8.03, 1.69, 40.61], [-1.77, 6.22, 40.61], [-10.55, 4.96, 40.53], [-4.29, 2.94, 40.53], [-4.62, 0.67, 40.06], [-10.89, 0.61, 40.06], [-9.34, 2.3, 39.87], [-3.08, 5.58, 39.88], [-6.82, 1.34, 39.61], [-0.56, 6.59, 39.61], [-1.84, 3.25, 39.02], [-8.1, 4.63, 39.02], [-11.84, 2.28, 38.76], [-5.58, 5.64, 38.75], [-4.03, 3.92, 38.57], [-10.29, 3.99, 38.57], [-10.63, 6.26, 38.1], [-4.36, 1.65, 38.1], [-0.62, 2.9, 38.02], [-6.89, 4.99, 38.02], [-6.52, 1.44, 37.36], [-0.25, 6.46, 37.35], [-12.51, 4.22, 37.28], [-6.26, 3.68, 37.28], [-7.37, 6.02, 36.85], [-1.12, 1.88, 36.85], [-8.66, 1.88, 36.7], [-2.39, 6.03, 36.7], [-3.53, 3.69, 36.28], [-9.78, 4.22, 36.28], [-9.52, 6.46, 36.19], [-3.26, 1.44, 36.2], [-2.89, 5.0, 35.53], [-9.15, 2.91, 35.53], [-5.41, 1.65, 35.46], [-11.68, 6.25, 35.45], [-12.01, 3.98, 34.98], [-5.75, 3.92, 34.98], [-4.2, 5.62, 34.79], [-10.46, 2.26, 34.8], [-1.67, 4.65, 34.53], [-7.95, 3.27, 34.53], [-9.23, 6.56, 33.94], [-2.96, 1.32, 33.94], [-6.7, 5.6, 33.68], [-0.44, 2.32, 33.67], [-11.42, 0.61, 33.49], [-5.15, 0.67, 33.49], [-5.48, 2.95, 33.02], [-11.75, 4.96, 33.02], [-8.01, 6.22, 32.94], [-1.75, 1.68, 32.94], [-1.35, 4.75, 32.28], [-7.65, 3.13, 32.24], [-7.38, 0.91, 32.23], [-1.11, 0.39, 32.15], [-2.29, 2.74, 31.82], [-8.49, 5.18, 31.79], [-3.53, 5.23, 31.87], [-9.84, 2.74, 31.51], [-10.89, 0.37, 31.27], [-4.68, 0.92, 31.22], [-4.4, 3.21, 31.08], [-10.62, 4.8, 31.12], [-10.27, 1.61, 30.41], [-4.0, 6.19, 30.65], [-0.23, 4.85, 30.37], [-6.5, 2.92, 30.41], [-6.78, 0.61, 29.93], [-0.65, 0.39, 29.61], [-11.52, 2.05, 29.46], [-5.19, 5.36, 29.91], [-8.99, 1.22, 29.54], [-2.82, 6.48, 29.61], [-3.98, 3.1, 28.63], [-10.42, 4.85, 28.87], [-1.52, 2.25, 28.34], [-7.77, 5.67, 28.71], [-6.31, 3.8, 28.34], [-12.42, 3.85, 28.35], [-0.94, 5.69, 27.86], [-6.59, 1.59, 28.05], [-2.97, 2.31, 27.59], [-9.07, 5.03, 27.98], [-8.54, 1.43, 27.36], [-3.1, 5.47, 27.61], [-2.97, 3.43, 26.32], [-8.47, 3.58, 27.67], [-9.44, 6.04, 26.74], [-3.31, 0.89, 26.86]], "relaxed_positions_A": [[-9.39, 6.62, 6.92], [-9.39, 3.31, 8.29], [-7.83, 0.0, 8.06], [-7.83, 2.09, 8.08], [-7.83, 4.54, 8.09], [-9.4, 0.01, 9.49], [-9.4, 3.31, 10.26], [-9.4, 6.62, 11.49], [-7.83, 3.31, 11.57], [-7.83, 5.31, 11.53], [-7.83, 1.31, 11.54], [-9.4, 3.31, 12.84], [-9.4, 0.0, 13.54], [-9.4, 3.31, 14.84], [-7.83, 0.0, 14.84], [-7.83, 2.01, 14.84], [-7.83, 4.62, 14.84], [-9.4, 0.0, 16.15], [-9.4, 3.31, 16.85], [-9.4, 0.0, 18.15], [-7.83, 3.31, 18.15], [-7.83, 5.32, 18.15], [-7.83, 1.31, 18.15], [-9.4, 3.31, 19.46], [-9.4, 0.0, 20.16], [-9.38, 3.3, 21.4], [-7.8, 6.61, 21.5], [-7.81, 1.98, 21.47], [-7.81, 4.61, 21.42], [-9.37, 6.59, 22.83], [-9.34, 3.31, 23.34], [-9.44, 6.2, 24.78], [-7.75, 3.12, 24.61], [-7.72, 5.14, 24.71], [-7.66, 1.05, 25.13], [-9.47, 2.69, 25.64], [-6.26, 6.62, 6.92], [-6.26, 3.31, 8.29], [-4.7, 0.0, 8.06], [-4.69, 2.09, 8.08], [-4.7, 4.54, 8.09], [-6.26, 0.01, 9.49], [-6.26, 3.31, 10.26], [-6.26, 6.62, 11.49], [-4.7, 3.31, 11.57], [-4.7, 5.31, 11.53], [-4.7, 1.31, 11.54], [-6.26, 3.31, 12.84], [-6.26, 0.0, 13.54], [-6.26, 3.31, 14.84], [-4.7, 0.0, 14.84], [-4.7, 2.01, 14.84], [-4.7, 4.62, 14.84], [-6.26, 0.0, 16.15], [-6.26, 3.31, 16.85], [-6.26, 0.0, 18.15], [-4.7, 3.31, 18.15], [-4.7, 5.32, 18.15], [-4.7, 1.31, 18.15], [-6.26, 3.31, 19.46], [-6.26, 0.0, 20.16], [-6.24, 3.32, 21.44], [-4.7, 0.0, 21.54], [-4.69, 2.0, 21.43], [-4.65, 4.62, 21.48], [-6.26, 6.55, 22.82], [-6.18, 3.3, 23.42], [-6.12, 6.36, 24.95], [-4.58, 3.34, 24.86], [-4.41, 5.36, 24.62], [-4.87, 1.32, 24.64], [-6.23, 3.3, 25.96], [-3.13, 6.62, 6.92], [-3.13, 3.31, 8.29], [-1.56, 0.0, 8.06], [-1.56, 2.09, 8.08], [-1.56, 4.54, 8.09], [-3.13, 0.01, 9.49], [-3.13, 3.31, 10.26], [-3.13, 6.62, 11.49], [-1.56, 3.31, 11.57], [-1.56, 5.31, 11.53], [-1.56, 1.31, 11.54], [-3.13, 3.31, 12.84], [-3.13, 0.0, 13.54], [-3.13, 3.31, 14.84], [-1.57, 0.0, 14.84], [-1.57, 2.01, 14.84], [-1.57, 4.62, 14.84], [-3.13, 0.0, 16.15], [-3.13, 3.31, 16.85], [-3.13, 0.0, 18.15], [-1.57, 3.31, 18.15], [-1.57, 5.32, 18.15], [-1.57, 1.31, 18.15], [-3.13, 3.31, 19.46], [-3.13, 0.0, 20.16], [-3.13, 3.28, 21.49], [-1.59, 0.01, 21.42], [-1.55, 2.01, 21.39], [-1.59, 4.62, 21.48], [-3.08, 0.15, 22.8], [-3.07, 3.17, 23.52], [-3.13, 0.39, 24.82], [-1.56, 3.38, 24.92], [-1.66, 5.42, 24.89], [-1.39, 1.34, 24.86], [-5.48, 5.56, 26.87], [-12.53, 6.62, 6.92], [-12.52, 3.31, 8.29], [-10.96, 0.0, 8.06], [-10.96, 2.09, 8.08], [-10.96, 4.54, 8.09], [-0.0, 0.01, 9.49], [-12.53, 3.31, 10.26], [-12.53, 6.62, 11.49], [-10.96, 3.31, 11.57], [-10.96, 5.31, 11.53], [-10.96, 1.31, 11.54], [0.0, 3.31, 12.84], [0.0, 0.0, 13.54], [0.0, 3.31, 14.84], [-10.96, 0.0, 14.84], [-10.96, 2.01, 14.84], [-10.96, 4.62, 14.84], [0.0, 0.0, 16.15], [0.0, 3.31, 16.85], [0.0, 0.0, 18.15], [-10.96, 3.31, 18.15], [-10.96, 5.32, 18.15], [-10.96, 1.31, 18.15], [0.0, 3.31, 19.46], [0.0, 0.0, 20.16], [-0.02, 3.33, 21.44], [-10.95, 6.61, 21.46], [-10.97, 2.0, 21.52], [-10.97, 4.61, 21.46], [-0.02, 6.58, 22.7], [-0.13, 3.26, 23.45], [-0.05, 6.45, 24.67], [-11.03, 3.05, 24.54], [-11.11, 5.08, 24.56], [-11.07, 1.03, 24.76], [-12.37, 3.34, 26.1], [-6.66, 1.78, 46.78], [-0.41, 6.2, 46.78], [-1.33, 3.65, 46.32], [-7.59, 4.32, 46.32], [-7.41, 6.49, 46.15], [-1.15, 1.49, 46.15], [-0.74, 5.05, 45.7], [-7.0, 2.92, 45.7], [-3.13, 1.62, 45.53], [-9.39, 6.36, 45.53], [-9.75, 4.2, 45.05], [-3.49, 3.77, 45.05], [-2.04, 5.53, 44.79], [-8.3, 2.44, 44.79], [-11.98, 4.74, 44.73], [-5.71, 3.23, 44.73], [-7.05, 6.65, 44.01], [-0.79, 1.32, 44.02], [-4.57, 5.56, 43.82], [-10.84, 2.41, 43.83], [-9.25, 0.75, 43.6], [-2.99, 0.6, 43.59], [-3.32, 2.94, 43.11], [-9.59, 5.03, 43.11], [-5.84, 6.23, 43.04], [-12.1, 1.75, 43.05], [-11.76, 4.82, 42.44], [-5.49, 3.16, 42.44], [-5.18, 0.9, 42.3], [-11.45, 0.45, 42.3], [-12.61, 2.78, 41.91], [-6.34, 5.2, 41.89], [-1.36, 5.24, 41.72], [-7.63, 2.74, 41.73], [-8.76, 0.41, 41.3], [-2.48, 0.95, 41.3], [-2.22, 3.19, 41.22], [-8.49, 4.79, 41.22], [-8.12, 1.72, 40.56], [-1.85, 6.26, 40.55], [-10.64, 5.0, 40.48], [-4.38, 2.98, 40.48], [-4.71, 0.71, 40.0], [-10.98, 0.65, 40.01], [-9.43, 2.34, 39.81], [-3.17, 5.61, 39.82], [-6.9, 1.38, 39.56], [-0.65, 6.62, 39.55], [-1.93, 3.29, 38.96], [-8.19, 4.67, 38.97], [-11.93, 2.32, 38.71], [-5.67, 5.67, 38.7], [-4.12, 3.96, 38.52], [-10.38, 4.02, 38.52], [-10.71, 6.3, 38.04], [-4.45, 1.69, 38.04], [-0.71, 2.94, 37.96], [-6.98, 5.03, 37.97], [-6.61, 1.48, 37.3], [-0.34, 6.5, 37.3], [-12.6, 4.26, 37.22], [-6.35, 3.72, 37.22], [-7.46, 6.06, 36.8], [-1.2, 1.92, 36.8], [-8.75, 1.92, 36.64], [-2.48, 6.06, 36.64], [-3.62, 3.72, 36.22], [-9.87, 4.26, 36.22], [-9.61, 6.5, 36.14], [-3.35, 1.48, 36.14], [-2.98, 5.04, 35.48], [-9.24, 2.94, 35.47], [-5.5, 1.69, 35.4], [-11.77, 6.29, 35.4], [-12.1, 4.02, 34.92], [-5.84, 3.96, 34.93], [-4.29, 5.65, 34.73], [-10.55, 2.3, 34.74], [-1.76, 4.69, 34.48], [-8.03, 3.31, 34.47], [-9.31, 6.6, 33.88], [-3.04, 1.36, 33.89], [-6.79, 5.63, 33.63], [-0.52, 2.36, 33.62], [-11.51, 0.65, 33.44], [-5.24, 0.71, 33.44], [-5.57, 2.98, 32.96], [-11.84, 5.0, 32.96], [-8.1, 6.25, 32.89], [-1.84, 1.72, 32.89], [-1.44, 4.8, 32.24], [-7.74, 3.18, 32.21], [-7.47, 0.96, 32.17], [-1.2, 0.43, 32.09], [-2.38, 2.78, 31.77], [-8.57, 5.22, 31.72], [-3.65, 5.27, 31.77], [-9.93, 2.77, 31.48], [-11.0, 0.4, 31.18], [-4.81, 0.95, 31.15], [-4.49, 3.24, 31.05], [-10.71, 4.82, 31.08], [-10.35, 1.66, 30.37], [-4.06, 6.26, 30.57], [-0.32, 4.88, 30.31], [-6.58, 3.02, 30.35], [-6.87, 0.66, 29.9], [-0.7, 0.42, 29.57], [-11.59, 2.11, 29.4], [-5.14, 5.47, 29.63], [-9.06, 1.27, 29.5], [-2.85, 6.63, 29.59], [-4.05, 3.16, 28.56], [-10.52, 4.9, 28.82], [-1.58, 2.27, 28.27], [-7.84, 5.72, 28.66], [-6.39, 3.84, 28.28], [-12.53, 3.89, 28.32], [-1.12, 5.68, 27.81], [-6.65, 1.63, 28.02], [-3.03, 2.34, 27.54], [-9.15, 5.07, 27.94], [-8.59, 1.45, 27.34], [-3.3, 5.51, 27.69], [-3.02, 3.46, 26.28], [-8.54, 3.61, 27.63], [-9.52, 6.08, 26.7], [-3.39, 0.9, 26.84]], "largest_force_eV_per_A": 0.019}, "notes_on_the_results": {"warnings": ["The joined cell has rearranged, moving an atom of F in ZnF₂ by 3.3 Å and an atom of Y in Y₂SiO₅ by 1.3 Å, and another search could end elsewhere.", "The crystals have begun to react or mix, and the values include that. These atoms have lost at least half of their shortest bonds to their own crystal, and are bonded to the other: 1 F of ZnF₂ (from Zn to Y)."]}, "run_times": ["structure search with the learned potential PET-MAD and D3 (272 atoms): 1,178 s on 16 vCPUs (AMD EPYC).", "r²SCAN+rVV10 potentials and edges of a bulk crystal in our DFT code, 2 runs (6 to 32 atoms): 5 to 22 s each on 16 vCPUs (AMD EPYC, Intel Xeon).", "HSE06 band edges of a bulk crystal in our DFT code (6 atoms): 7 s on 16 vCPUs (AMD EPYC).", "HSE06 band edges of a bulk crystal in our DFT code (32 atoms): 7 s on 60 vCPUs (AMD EPYC).", "r²SCAN+rVV10 relaxation of a slab in our DFT code, 6 runs (128 to 272 atoms): 101 to 3,678 s each on 16 vCPUs (AMD EPYC).", "r²SCAN+rVV10 single point of a slab in our DFT code, 5 runs (128 to 272 atoms): 62 to 556 s each on 16 vCPUs (AMD EPYC)."]}